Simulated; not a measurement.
{"subject": "How a conductor's surface scatters electrons", "conductor": "MoSi2 (C11b)", "axes_of_its_indices_A_and_degrees": [3.202, 3.202, 7.818, 90.0, 90.0, 90.0], "face": "MoSi2(110)", "its_state": "one adsorbed F in the cell", "cell's_area_A2": 141.6, "method": "Reflections of Bloch states by plane-wave PAW DFT, on structures relaxed in r²SCAN.", "no_result": {"r²SCAN": "The cell is too narrow for this Fermi surface, as uniform scattering among the states that it can join would lose only 0.42 of the drift.", "PBEsol": "The cell is too narrow for this Fermi surface, as uniform scattering among the states that it can join would lose only 0.47 of the drift.", "LAK": "The cell is too narrow for this Fermi surface, as uniform scattering among the states that it can join would lose only 0.39 of the drift."}, "our_tests": "Wider cells didn't settle this. In r²SCAN, in six cells of MoSi2(110) with 1.5 to 3.1 times the usual area, uniform scattering would still lose only 0.46 to 0.76 of the drift. One adsorbed O's cross-section scattered between 23 and 51 Å² in them, each with a mesh's error of 16 to 31%, against 9 Å² in the usual cell.", "run_times": ["r²SCAN relaxation of a face in the DFT code (120 atoms): 10 s on one H200.", "r²SCAN Fermi surface of the perfect crystal (3 atoms): 7 s on 16 vCPUs (AMD EPYC).", "PBEsol Fermi surface of the perfect crystal (3 atoms): 6 s on 16 vCPUs (AMD EPYC).", "relaxations with a learned potential, and not DFT (121 atoms): 4 s on one shared H100.", "r²SCAN relaxation of a face in the DFT code, 2 runs (121 atoms): 65 to 77 s each on 32 vCPUs (AMD EPYC).", "r²SCAN reflections at a slab's faces in the DFT code (265 atoms): 554 s on one H100.", "PBEsol reflections at a slab's faces in the DFT code (265 atoms): 548 s on one H200.", "LAK Fermi surface of the perfect crystal (3 atoms): 10 s on 16 vCPUs (AMD EPYC).", "LAK reflections at a slab's faces in the DFT code (265 atoms): 569 s on one H100."]}